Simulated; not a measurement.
{"formula": "Li3Pt2As", "space_group": "I4_1/amd", "property": "Bader charges", "method": {"name": "r²SCAN, with Bader's analysis of the density", "program": "our DFT code", "known_error": "In our tests on over 100 crystals, our DFT code's and VASP's mean charges of an element differed by 0.01 e in the median, and by about 0.3 e at most, in perchlorates, where our DFT code's match a calculation with all the electrons."}, "notes": ["A Bader charge is not an oxidation state: in a salt it's usually smaller, and in an alloy it also counts how the atoms share the space.", "Our own script averages the atoms' charges, and gives any maximum of the density on a bond between two like atoms of a non-metal or metalloid to those atoms.", "Electrons between the atoms, as in an electride, count as an atom's unless the density has a maximum there.", "The values leave out spin–orbit coupling."], "values": {"mean_charges_e": {"Li": 0.86, "Pt": -1.05, "As": -0.47}, "mean_basin_volumes_Å3": {"Li": 3.1, "Pt": 25.4, "As": 20.7}}, "structure": {"origin_choice": 2, "cell": {"a": 3.917, "c": 21.072}, "sites": [["Li", "4a", 0, 0.75, 0.125], ["Li", "8e", 0, 0.25, 0.0401], ["Pt", "8e", 0, 0.25, 0.2046], ["As", "4b", 0, 0.25, 0.375]], "relaxed_in": "r²SCAN", "starting_structure": "a guess, made by putting other elements into another crystal's structure, and relaxing or resizing it with learned potentials"}, "ground_state": {"method": "r²SCAN", "program": "our DFT code", "energy_above_hull_meV_per_atom": 0, "magnetic_order": "none"}, "run_times": {"this_property": ["Our DFT code, r²SCAN single point with Bader charges (12 atoms, 675 k-points): 10 s on 4 vCPUs (AMD EPYC)."]}}